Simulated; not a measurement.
{"formula": "RaInIO6", "space_group": "P312", "property": "effective masses", "method": {"name": "r²SCAN without spin–orbit coupling or phonons, as the bare bands' conductivity masses, averaged over each edge's carriers at 300 K", "program": "The DFT code and BoltzTraP2 26.3.1"}, "notes": ["A carrier's mass is the harmonic mean over directions.", "The distance to the next band is the least at one k-point, among the states within 0.1 eV of the edge.", "Spin–orbit coupling on its heavy atoms can change the masses markedly.", "Coordinates of k are in the reciprocal axes of the conventional cell.", "The remaining notes are on the crystal's structure and ground state.", "Nearly all the compounds of Ra from which the hull is built are copies of like elements' compounds, so a missing competing phase is likelier than usual.", "The gap in r²SCAN is typically 20 to 30% too narrow, by our tests."], "caution": "Some of these results are doubtful; see the notes after them.", "structure": {"cell": {"a": 5.458, "c": 5.866}, "sites": [["Ra", "1a", 0, 0, 0], ["In", "1d", "1/3", "2/3", 0.5], ["I", "1f", "2/3", "1/3", 0.5], ["O", "6l", 0.4, 0.0376, 0.6875]], "relaxed_in": "r²SCAN", "starting_structure": "a guess, made by putting other elements into another crystal's structure, with its cell estimated from like compounds, by learned potentials and a fit to DFT's volumes"}, "values": {"electron_mass_mₑ": 0.48, "electron_masses_by_direction_mₑ": {"in the ab plane": 0.46, "along c": 0.52}, "electron_density_of_states_mass_mₑ": 0.47, "effective_density_of_conduction_states_at_300_K_per_cm3": 8e+18, "conduction_bottom_at": "Γ", "distance_to_the_next_conduction_band_eV": 3.19, "hole_mass_mₑ": 6.0, "hole_masses_by_direction_mₑ": {"in the ab plane": 7.1, "along c": 4.6}, "hole_density_of_states_mass_mₑ": 17, "effective_density_of_valence_states_at_300_K_per_cm3": 1.7e+21, "valence_top_at": "near k = (0.12, 0.12, 0.1)", "distance_to_the_next_valence_band_eV": 0.0}, "ground_state": {"method": "r²SCAN", "program": "dft", "energy_above_hull_meV_per_atom": 0, "magnetic_order": "none"}, "notes_on_the_results": {"on_the_method": {"known_error": "We have no test on bands as narrow as its holes', whose masses depend strongly on the functional, and whose real carriers often hop as small polarons, while in our tests the electrons' masses of 12 semiconductors were 8% off HSE06's."}}, "run_times": {"this_property": ["r²SCAN single point with band energies, 3 runs (9 atoms, 81 k-points): from 10 s (bands at 1 k-point) to 20 s (bands at 58 k-points) on 4 vCPUs (Intel Xeon), summing to 49 s.", "r²SCAN single point with band energies, 3 runs (9 atoms, 81 k-points): from 12 s (bands at 320 k-points) to 20 s (bands at 273 k-points) on 16 vCPUs, summing to 47 s.", "BoltzTraP2, band interpolation and Boltzmann transport (9 atoms, 4 bands, 350 irreducible k-points): 8 s on 4 vCPUs (AMD EPYC).", "Together these used 16 vCPU-minutes."]}}